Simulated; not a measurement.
{"material": "P4/mmm TiAl(101) on R-3m YOF(0001)", "family": "metals on semiconductors and insulators", "design": {"substrate": "YOF", "film": "TiAl", "fit": 1}, "method": "One abrupt interface between two stoichiometric slabs in vacuum, at 0 K, with the film strained to the substrate. Indices are on the axes of each space group's standard setting. Each crystal was relaxed beforehand in r²SCAN+rVV10 in VASP. The learned potential PET-MAD ranked its faces and endings, and with D3 chose the arrangement, and but for magnetic metals and some other magnets set the film's thinning and inner displacements and each slab's far face, which DFT holds as they are. r²SCAN+rVV10 in our DFT code (PAW, 480 eV, dipole correction) relaxed up to 6 Å on each side of the interface, and the same atoms of each slab alone, for up to three pairs of endings. The values are those of the pair with the highest work of separation less the cost of its two cuts, which is the potential's less what the bare slabs gain in DFT. Band edges are those of the unstrained bulk crystals in HSE06, plus any spin–orbit shift from r²SCAN in VASP, lined up by the atoms' potentials in each slab's middle, and followed to the interface along any field there.", "check_against_measurements": {"summary": "The barriers were compared with published measurements on 249 pairs, whatever face was measured and with a pair's two barriers related by its measured gap, and were 0.45 eV off for electrons and 0.53 for holes (root mean square), with the largest misses on wide gaps. Their differences between two substrates under one metal beat predicting none, though for electrons only narrowly without the gaps of over 5 eV, but those between two metals on one substrate didn't: they were 0.44 eV off against 0.38, though 70% of those measured at 0.2 eV or more had the right sign. The works were compared with those of 62 pairs, mostly from liquid drops on ceramics or glass and then raised by 28% (the median by which the solid metals' calculated surface energies exceed their liquids' measured surface tensions), and were 0.76 J/m² too high on average, most of all on nitrides, SiC and diamond, and their differences were worse than predicting none (1.04 against 0.54 J/m²). The dipole is unchecked. Where two metals' barriers were calculated to differ by 0.65 eV or more, the measured difference was typically a third of that, so a ranking of metals is the calculation's, and may not hold in real contacts. The 25 electron barriers that were calculated at 0.6 eV or less, with 1.5 eV or more for holes, were 0.5 eV too low on average. About a fifth of the library was added after this comparison: most of its magnets, ordered alloys and semimetals, every crystal of over 24 atoms, and those with Pr, Nd or a noble gas. Eleven electron barriers with those metals, seven of them Cr's, were then 0.77 eV off, or 0.43 without Cr on BN, which was 2.2 eV too low. Three more were stopped unfinished.", "properties": {"electron barrier": {"bar": "missed, with an error in a change of substrate of 0.63 eV, against a bar of 0.40 and 1.31 for predicting no change", "least_change_taken_as_resolved": "0.65 eV"}, "hole barrier": {"bar": "missed, with an error in a change of substrate of 0.80 eV, against a bar of 0.40 and 1.71 for predicting no change", "least_change_taken_as_resolved": "0.8 eV"}}, "failed": {"a barrier's change between two metals on one substrate": "an error of 0.44 eV, against a bar of 0.40 and 0.38 for predicting no change", "work of separation": "an error in a change of 1.04 J/m², against a bar of 0.45 and 0.54 for predicting no change"}}, "known_limit": "Against measurements of liquid metals on crystals with a gap, this method's works of separation did worse than predicting no change. They are those of ideal, clean faces, and can be many times the measured ones, above all on diamond, SiC and nitrides. Our DFT code often warns that a k-mesh, which is shifted off Γ, lacks the crystal's symmetry. For 107 bulk crystals with that warning, the HSE06 gaps were within 0.1 eV of VASP's. Its effect on the slabs is untested.", "warnings": ["Nothing tests how far the two crystals would react in time, or whether this interface could be grown. Other faces, endings or oxygen contents can give very different values."], "caution": "Some of these results are doubtful; see the notes after them.", "substrate": {"formula": "YOF", "space_group": "R-3m", "lattice_lengths_A": [3.786, 3.786, 18.832], "face": "(0001)", "cells_in_the_ending": 1, "outer_planes_before_relaxing": "F, Y at 1.0 Å, O at 1.6 Å", "on_the_relaxed_bare_face": "each element's outermost atom lies at a depth of 0.0 Å for F, 1.1 Å for Y and 1.6 Å for O", "hse06_gap_eV": 6.66, "r2scan_rvv10_gap_without_spin_orbit_coupling_eV": 5.47, "spin_orbit_coupling_included": true, "bare_ionisation_energy_eV": 7.53, "bare_electron_affinity_eV": 0.87}, "film": {"formula": "TiAl", "space_group": "P4/mmm", "lattice_lengths_A": [2.806, 2.806, 4.061], "face": "(101)", "cells_in_the_ending": 1, "outer_planes_before_relaxing": "TiAl, TiAl at 2.3 Å", "on_the_relaxed_bare_face": "each element's outermost atom lies at a depth of 0.0 Å for Al and 0.1 Å for Ti", "note": "The lattice lengths are the unstrained crystal's, and the bare levels the strained film's.", "bare_work_function_eV": 4.42}, "fit": "6 cells of TiAl(101) on 7 of YOF(0001), with [13-1] along [41-50], in 86.9 Å² and 186 atoms; the film is strained by +3.0% and +1.5% in the plane and −0.8% along its normal", "values": {"electron_barrier_eV": 2.04, "hole_barrier_eV": 4.62, "work_of_separation_J_per_m2": 0.55, "shortest_distance_across_A": 2.1, "interface_dipole_eV": 1.5}, "standard_errors": {}, "definitions": {"electron_barrier_eV": "The substrate's conduction edge less the Fermi level.", "hole_barrier_eV": "The Fermi level less the substrate's valence edge.", "work_of_separation_J_per_m2": "The energy to part the interface into two relaxed slabs, with the film still strained.", "shortest_distance_across_A": "The shortest distance between an atom of the substrate and one of the film.", "interface_dipole_eV": "How far joining raises the film's levels against the substrate's, from where a common vacuum level puts them."}, "search": ["the learned potential PET-MAD, with D3's dispersion, relaxed 32 placings, and has a work of separation of 0.91 J/m² for this one", "YOF ends, before relaxing and in one cell of its face, in F, Y at 1.0 Å, O at 1.6 Å", "TiAl ends, before relaxing and in one cell of its face, in TiAl, TiAl at 2.3 Å", "TiAl's (101) is (111) on the fcc-like axes that are often used for it"], "other_endings": [], "bonding": "shortest distance across 2.10 Å (Ti–F, the film's atom first); contacts within 1.17 times their covalent radii and 0.7 Å of both atoms' shortest: Ti–F 6.9 per nm² at 2.10–2.30 Å, Al–Y 1.2 per nm² at 3.58 Å", "structure": {"cell_A": [[-1.893, 9.836, 0.0], [-7.572, -6.558, 0.0], [0.0, 0.0, 43.2]], "symbols": "F Y O O Y F F Y O O Y F F Y O O Y F F Y O O Y F F Y O O Y F F Y O O Y F F Y O O Y F F Y O O Y F F Y O O Y F F Y O O Y F F Y O O Y F F Y O O Y F F Y O O Y F F Y O O Y F F Y O O Y F F Y O O Y F F Y O O Y F F Y O O Y F F Y O O Y F F Y O O Y F F Y O O Y F Ti Al Ti Al Ti Al Ti Al Ti Al Ti Al Ti Al Ti Al Ti Al Ti Al Ti Al Ti Al Ti Al Ti Al Ti Al Ti Al Ti Al Ti Al Ti Al Ti Al Ti Al Ti Al Ti Al Ti Al Ti Al Ti Al Ti Al Ti Al Ti Al Ti Al", "substrate_atoms": 126, "positions_from_the_learned_potential_A": [[-3.78, -2.18, 7.07], [-5.68, -1.09, 8.14], [-5.68, -3.28, 8.71], [-5.68, -1.09, 10.39], [-7.57, 0.0, 10.96], [-3.79, -2.19, 12.02], [-3.79, -0.0, 13.37], [-3.79, -2.19, 14.42], [-5.68, -1.09, 14.97], [-3.79, -2.19, 16.69], [-5.68, -1.09, 17.25], [-5.68, -3.28, 18.29], [-5.67, -1.09, 19.7], [-7.53, -0.01, 20.68], [-3.79, -2.17, 21.3], [-3.79, -0.05, 23.19], [-3.8, -2.23, 23.56], [-6.92, -1.94, 25.59], [-5.68, 1.1, 7.07], [-7.57, 2.19, 8.14], [-7.57, 0.0, 8.71], [-7.57, 2.19, 10.39], [-0.0, 0.0, 10.96], [-5.68, 1.09, 12.02], [-5.68, 3.28, 13.37], [-5.68, 1.09, 14.42], [-7.57, 2.19, 14.97], [-5.68, 1.09, 16.69], [-7.57, 2.19, 17.25], [-7.57, 0.0, 18.29], [-7.56, 2.19, 19.72], [-0.01, -0.0, 20.68], [-5.64, 1.1, 21.3], [-5.67, 3.3, 22.97], [-5.67, 1.19, 23.56], [-7.63, 2.21, 24.48], [-1.89, 1.1, 7.07], [-3.79, 2.19, 8.14], [-3.78, 0.0, 8.71], [-3.79, 2.19, 10.39], [-5.68, 3.28, 10.96], [-1.89, 1.09, 12.02], [-1.89, 3.28, 13.37], [-1.89, 1.09, 14.42], [-3.79, 2.19, 14.97], [-1.89, 1.09, 16.69], [-3.79, 2.19, 17.25], [-3.79, 0.0, 18.29], [-3.8, 2.2, 19.69], [-5.68, 3.3, 20.69], [-1.94, 1.07, 21.28], [-1.96, 3.25, 22.92], [-1.87, 1.12, 23.5], [-3.75, 2.38, 24.72], [-3.78, 4.38, 7.07], [-5.68, 5.46, 8.14], [-5.68, 3.28, 8.71], [-5.68, 5.47, 10.39], [-5.68, -3.28, 10.96], [-3.79, 4.37, 12.02], [-3.79, 6.56, 13.37], [-3.79, 4.37, 14.42], [-5.68, 5.46, 14.97], [-3.79, 4.37, 16.69], [-5.68, 5.46, 17.25], [-5.68, 3.28, 18.29], [-5.69, 5.48, 19.7], [-5.67, -3.28, 20.68], [-3.8, 4.43, 21.27], [-3.8, 6.65, 23.07], [-3.78, 4.42, 23.51], [-5.69, 5.27, 24.71], [-7.57, 4.38, 7.07], [-7.57, -4.37, 8.14], [-9.46, 3.28, 8.71], [-7.57, -4.37, 10.39], [-1.89, 3.28, 10.96], [-7.57, 4.37, 12.02], [-5.68, -3.28, 13.37], [-7.57, 4.37, 14.42], [-7.57, -4.37, 14.97], [-7.57, 4.37, 16.69], [-7.57, -4.37, 17.25], [-9.47, 3.28, 18.29], [-7.59, -4.39, 19.7], [-1.92, 3.28, 20.64], [-7.59, 4.4, 21.3], [-5.65, -3.22, 23.06], [-7.63, 4.35, 23.53], [-7.61, -4.39, 24.42], [-7.57, -2.18, 7.07], [-1.89, 5.46, 8.14], [-1.89, 3.28, 8.71], [-1.89, 5.47, 10.39], [-3.79, 6.56, 10.96], [-7.57, -2.19, 12.02], [-7.57, -0.0, 13.37], [-7.57, -2.19, 14.42], [-1.89, 5.46, 14.97], [-7.57, -2.19, 16.69], [-1.89, 5.46, 17.25], [-1.89, 3.28, 18.29], [-1.89, 5.47, 19.69], [-3.78, 6.58, 20.68], [-7.58, -2.21, 21.23], [-7.45, -0.05, 23.04], [-7.67, -2.26, 23.43], [-1.86, 5.45, 24.46], [-1.89, 7.65, 7.07], [-1.89, -1.09, 8.14], [-3.78, 6.56, 8.71], [-1.89, -1.09, 10.39], [-3.79, 0.0, 10.96], [-1.89, 7.65, 12.02], [-1.89, 9.84, 13.37], [-1.89, 7.65, 14.42], [-1.89, -1.09, 14.97], [-1.89, 7.65, 16.69], [-1.89, -1.09, 17.25], [-3.79, 6.56, 18.29], [-1.88, -1.1, 19.71], [-3.79, -0.01, 20.69], [-1.85, 7.6, 21.28], [-0.06, -0.04, 22.94], [-1.8, 7.62, 23.48], [-1.16, -0.69, 25.33], [-4.81, 1.76, 36.01], [-5.74, -0.96, 36.13], [-7.37, -0.46, 33.77], [-4.53, 0.09, 33.79], [-6.15, 0.6, 31.51], [-3.31, 1.15, 31.51], [-4.92, 1.66, 29.24], [-5.87, -1.06, 29.23], [-7.45, -0.51, 27.02], [-4.62, -0.02, 26.97], [-1.02, 5.04, 36.01], [-1.95, 2.32, 36.13], [-3.59, 2.82, 33.77], [-0.75, 3.37, 33.79], [-2.36, 3.88, 31.51], [-7.1, -2.13, 31.51], [-1.13, 4.97, 29.2], [-2.14, 2.2, 29.26], [-3.75, 2.65, 26.8], [-1.02, 3.13, 27.09], [-2.91, -0.43, 36.01], [-3.84, -3.14, 36.13], [-5.48, -2.64, 33.77], [-2.64, -2.1, 33.79], [-4.26, -1.58, 31.51], [-1.42, -1.04, 31.51], [-3.02, -0.56, 29.25], [-3.98, -3.3, 29.23], [-5.6, -2.7, 27.04], [-2.87, -2.26, 27.04], [-6.7, -3.71, 36.01], [-0.06, 0.14, 36.13], [-1.69, 0.63, 33.77], [-6.43, -5.37, 33.79], [-0.47, 1.7, 31.51], [-5.2, -4.32, 31.51], [-6.84, -3.77, 29.24], [-0.18, 0.03, 29.25], [-1.79, 0.47, 27.06], [-6.5, -5.42, 27.06], [-2.91, 7.22, 36.01], [-3.84, 4.51, 36.13], [-5.48, 5.01, 33.77], [-2.64, 5.55, 33.79], [-4.26, 6.07, 31.51], [-1.42, 6.61, 31.51], [-3.01, 7.14, 29.21], [-3.98, 4.39, 29.16], [-5.63, 4.94, 26.78], [-2.79, 5.43, 26.91], [-6.7, 3.95, 36.01], [-7.63, 1.23, 36.13], [-1.69, 8.28, 33.77], [-6.43, 2.28, 33.79], [-8.04, 2.79, 31.51], [-5.2, 3.34, 31.51], [-6.79, 3.85, 29.24], [-7.76, 1.14, 29.23], [-1.81, 8.28, 27.0], [-6.55, 2.17, 26.98]], "relaxed_positions_A": [[-3.78, -2.18, 7.07], [-5.68, -1.09, 8.14], [-5.68, -3.28, 8.71], [-5.68, -1.09, 10.39], [-7.57, 0.0, 10.96], [-3.79, -2.19, 12.02], [-3.79, 0.0, 13.37], [-3.79, -2.19, 14.42], [-5.68, -1.09, 14.97], [-3.79, -2.19, 16.69], [-5.68, -1.09, 17.25], [-5.68, -3.28, 18.29], [-5.67, -1.09, 19.66], [-7.51, -0.01, 20.7], [-3.78, -2.18, 21.26], [-3.78, -0.07, 23.12], [-3.79, -2.25, 23.59], [-6.93, -1.91, 25.54], [-5.68, 1.1, 7.07], [-7.57, 2.19, 8.14], [-7.57, 0.0, 8.71], [-7.57, 2.19, 10.39], [-0.0, 0.0, 10.96], [-5.68, 1.09, 12.02], [-5.68, 3.28, 13.37], [-5.68, 1.09, 14.42], [-7.57, 2.19, 14.97], [-5.68, 1.09, 16.69], [-7.57, 2.19, 17.25], [-7.57, 0.0, 18.29], [-7.56, 2.19, 19.68], [-0.02, -0.01, 20.71], [-5.62, 1.11, 21.27], [-5.66, 3.31, 22.92], [-5.65, 1.2, 23.56], [-7.59, 2.22, 24.29], [-1.89, 1.1, 7.07], [-3.79, 2.19, 8.14], [-3.78, 0.0, 8.71], [-3.79, 2.19, 10.39], [-5.68, 3.28, 10.96], [-1.89, 1.09, 12.02], [-1.89, 3.28, 13.37], [-1.89, 1.09, 14.42], [-3.79, 2.19, 14.97], [-1.89, 1.09, 16.69], [-3.79, 2.19, 17.25], [-3.79, 0.0, 18.29], [-3.8, 2.21, 19.65], [-5.68, 3.31, 20.7], [-1.94, 1.08, 21.26], [-1.98, 3.23, 22.88], [-1.89, 1.13, 23.55], [-3.81, 2.34, 24.61], [-3.78, 4.38, 7.07], [-5.68, 5.46, 8.14], [-5.68, 3.28, 8.71], [-5.68, 5.47, 10.39], [-5.68, -3.28, 10.96], [-3.79, 4.37, 12.02], [-3.79, 6.56, 13.37], [-3.79, 4.37, 14.42], [-5.68, 5.46, 14.97], [-3.79, 4.37, 16.69], [-5.68, 5.46, 17.25], [-5.68, 3.28, 18.29], [-5.7, 5.47, 19.65], [-5.67, -3.28, 20.7], [-3.79, 4.44, 21.26], [-3.81, 6.68, 23.03], [-3.79, 4.42, 23.55], [-5.71, 5.3, 24.6], [-7.57, 4.38, 7.07], [-7.57, -4.37, 8.14], [-9.46, 3.28, 8.71], [-7.57, -4.37, 10.39], [-1.89, 3.28, 10.96], [-7.57, 4.37, 12.02], [-5.68, -3.28, 13.37], [-7.57, 4.37, 14.42], [-7.57, -4.37, 14.97], [-7.57, 4.37, 16.69], [-7.57, -4.37, 17.25], [-9.47, 3.28, 18.29], [-7.59, -4.4, 19.65], [-1.94, 3.27, 20.66], [-7.6, 4.39, 21.29], [-5.64, -3.2, 23.0], [-7.62, 4.36, 23.54], [-7.58, -4.37, 24.28], [-7.57, -2.18, 7.07], [-1.89, 5.46, 8.14], [-1.89, 3.28, 8.71], [-1.89, 5.47, 10.39], [-3.79, 6.56, 10.96], [-7.57, -2.19, 12.02], [-7.57, 0.0, 13.37], [-7.57, -2.19, 14.42], [-1.89, 5.46, 14.97], [-7.57, -2.19, 16.69], [-1.89, 5.46, 17.25], [-1.89, 3.28, 18.29], [-1.89, 5.47, 19.64], [-3.77, 6.58, 20.71], [-7.59, -2.22, 21.2], [-7.39, -0.07, 22.98], [-7.67, -2.27, 23.42], [-1.85, 5.44, 24.26], [-1.89, 7.65, 7.07], [-1.89, -1.09, 8.14], [-3.78, 6.56, 8.71], [-1.89, -1.09, 10.39], [-3.79, 0.0, 10.96], [-1.89, 7.65, 12.02], [-1.89, 9.84, 13.37], [-1.89, 7.65, 14.42], [-1.89, -1.09, 14.97], [-1.89, 7.65, 16.69], [-1.89, -1.09, 17.25], [-3.79, 6.56, 18.29], [-1.87, -1.1, 19.66], [-3.78, -0.02, 20.73], [-1.83, 7.6, 21.28], [-0.11, -0.05, 22.92], [-1.79, 7.61, 23.51], [-1.12, -0.85, 25.33], [-4.8, 1.77, 36.03], [-5.73, -0.94, 36.14], [-7.37, -0.45, 33.79], [-4.53, 0.1, 33.81], [-6.14, 0.62, 31.52], [-3.3, 1.16, 31.52], [-4.94, 1.65, 29.24], [-5.89, -1.05, 29.21], [-7.48, -0.48, 26.98], [-4.63, -0.02, 26.93], [-1.01, 5.05, 36.03], [-1.94, 2.34, 36.14], [-3.58, 2.83, 33.79], [-0.74, 3.38, 33.81], [-2.36, 3.89, 31.52], [-7.09, -2.12, 31.52], [-1.15, 4.97, 29.19], [-2.16, 2.2, 29.26], [-3.73, 2.64, 26.81], [-1.03, 3.12, 27.08], [-2.91, -0.41, 36.03], [-3.84, -3.13, 36.14], [-5.47, -2.63, 33.79], [-2.63, -2.08, 33.81], [-4.25, -1.57, 31.52], [-1.41, -1.02, 31.52], [-3.05, -0.55, 29.25], [-4.0, -3.3, 29.23], [-5.65, -2.73, 27.04], [-2.92, -2.27, 27.05], [-6.69, -3.69, 36.03], [-0.05, 0.15, 36.14], [-1.69, 0.65, 33.79], [-6.42, -5.36, 33.81], [-0.46, 1.71, 31.52], [-5.2, -4.3, 31.52], [-6.86, -3.79, 29.25], [-0.18, 0.03, 29.25], [-1.81, 0.48, 27.08], [-6.52, -5.44, 27.03], [-2.91, 7.24, 36.03], [-3.84, 4.52, 36.14], [-5.47, 5.02, 33.79], [-2.63, 5.57, 33.81], [-4.25, 6.08, 31.52], [-1.41, 6.63, 31.52], [-3.04, 7.13, 29.21], [-3.99, 4.39, 29.16], [-5.66, 4.94, 26.8], [-2.81, 5.42, 26.9], [-6.69, 3.96, 36.03], [-7.62, 1.24, 36.14], [-1.69, 8.3, 33.79], [-6.42, 2.29, 33.81], [-8.04, 2.8, 31.52], [-5.2, 3.35, 31.52], [-6.82, 3.86, 29.26], [-7.77, 1.13, 29.23], [-1.84, 8.24, 27.0], [-6.57, 2.18, 26.99]], "largest_force_eV_per_A": 0.036}, "notes_on_the_results": {"warnings": ["The joined cell has rearranged, moving an atom of F in YOF by 1.8 Å, and another search could end elsewhere.", "The crystals have begun to react or mix, and the values include that. These atoms have lost at least half of their shortest bonds to their own crystal, and are bonded to the other: 1 F of YOF (from Y to Ti)."]}, "run_times": ["structure search with the learned potential PET-MAD and D3 (186 atoms): 296 s on 16 vCPUs (AMD EPYC).", "r²SCAN+rVV10 potentials and edges of a bulk crystal in our DFT code (6 atoms): 11 s on 16 vCPUs (AMD EPYC).", "HSE06 band edges of a bulk crystal in our DFT code (6 atoms): 9 s on 16 vCPUs (AMD EPYC).", "r²SCAN+rVV10 relaxation of a slab in our DFT code, 3 runs (60 to 186 atoms): 32 to 463 s each on 16 vCPUs (AMD EPYC).", "r²SCAN+rVV10 single point of a slab in our DFT code (186 atoms): 198 s on 60 vCPUs (Intel Xeon).", "r²SCAN+rVV10 single point of a slab in our DFT code, 2 runs (60 to 126 atoms): 52 to 198 s each on 16 vCPUs (Intel Xeon)."]}